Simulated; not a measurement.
{"formula": "LaAu2(SO4)4", "space_group": "C2/m", "property": "surface energy and band edges", "of": {"face": "(0 0 1)", "termination": "half a plane of Au, with 2 O at 0.83 Å beneath it as cut"}, "method": {"name": "r²SCAN on a slab, with HSE06 for the band edges that are marked so", "program": "dft"}, "notes": ["The cut leaves half of one plane on each side, and a face that ends in a whole plane can have very different values.", "The cut breaks 9.7 Au–O (2.00 to 2.14 Å) bonds per nm², for the two new faces together.", "The slab is bare and stoichiometric. A learned potential (PET-OMat) chose its cut and starting positions, from which r²SCAN relaxed it, with its middle held.", "The values leave out spin–orbit coupling.", "The remaining notes are on the crystal's structure and ground state.", "r²SCAN can choose the wrong magnetic order, or give one to a crystal that really has none."], "caution": "Some of these results are doubtful; see the notes after them.", "structure": {"cell": {"a": 9.143, "b": 9.056, "c": 8.73, "beta": 108.98}, "sites": [["La", "2a", 0, 0, 0], ["Au", "2c", 0, 0, 0.5], ["Au", "2d", 0, 0.5, 0.5], ["S", "8j", 0.1683, 0.2519, 0.736], ["O", "8j", 0.0246, 0.3502, 0.675], ["O", "8j", 0.1397, 0.1632, 0.8626], ["O", "8j", 0.1795, 0.1589, 0.6001], ["O", "8j", 0.1934, 0.1572, 0.207]], "relaxed_in": "r²SCAN", "starting_structure": "a guess, made by putting other elements into another crystal's structure, and relaxing or resizing it with learned potentials", "slab": {"atoms": 138, "thickness_A": 24.8, "surface_cell": {"a": 9.06, "b": 9.14, "gamma": 90.0}}}, "values": {"surface_energy_J_per_m2": null, "ionisation_energy_eV": null, "electron_affinity_eV": null}, "ground_state": {"method": "r²SCAN", "program": "dft", "energy_above_hull_meV_per_atom": 3, "magnetic_order": "ferromagnetic", "kind_of_order_is_decided_in_this_method": false}, "notes_on_the_results": {"notes": ["The slab, or the cell that it's set against, may not have kept the crystal's state of spins and orbitals, since the slab has under a quarter of that cell's gap. So its figures are unreliable, and none is given as a value.", "The remaining notes are on the crystal's structure and ground state.", "The magnetic order is undecided, since the lowest states are too close to rank with confidence.", "The gap depends on the order: in r²SCAN and on the same k-points, another state, with opposed spins and no net moment, has a gap that is 0.05 eV wider.", "Without a U, the gap in r²SCAN of a compound with moments on an open d shell can be several times too narrow."], "on_the_method": {"known_error": "None applies, since it gives no value."}}, "run_times": {"this_property": ["The learned potential PET-OMat, first guess at the structure, which DFT may not use (23 atoms): 14 s on 4 vCPUs (AMD EPYC).", "The learned potential PET-OMat, screening and relaxations of candidate slabs, 4 runs: from 2.8 min (at most 96 atoms, 1 face) to 12 min (at most 96 atoms, 12 faces) on 16 vCPUs (AMD EPYC), summing to 29 min.", "r²SCAN relaxation in a fixed cell, 9 runs (spin-polarised, cell with vacuum): from 2.1 min (92 atoms, 16 k-points, 2 steps) to 9.3 min (115 atoms, 20 k-points, 9 steps) on 16 vCPUs (AMD EPYC), summing to 40 min.", "r²SCAN single point, 12 runs (spin-polarised): from 23 s (23 atoms, 120 k-points) to 7.2 min (138 atoms, 36 k-points, cell with vacuum) on 16 vCPUs (AMD EPYC), summing to 30 min.", "r²SCAN single point with band energies, 3 runs (spin-polarised): from 13 s (23 atoms, 75 k-points, bands at 1 k-point) to 7.3 min (115 atoms, 42 k-points, bands at 14 k-points, cell with vacuum) on 16 vCPUs (AMD EPYC), summing to 11 min.", "r²SCAN single point with band energies (23 atoms, 30 k-points, bands at 1 k-point, spin-polarised): 23 s on 4 vCPUs (AMD EPYC).", "HSE06 single point with band energies (23 atoms, 30 k-points, bands at 4 k-points, spin-polarised): 50 s on 16 vCPUs (AMD EPYC).", "HSE06 single point, 2 runs (69 atoms, spin-polarised, cell with vacuum): 5.1 min (4 k-points) and 11 min (9 k-points) on 16 vCPUs (AMD EPYC).", "HSE06 single point (92 atoms, 9 k-points, spin-polarised, cell with vacuum): 9.6 min on 32 vCPUs (AMD EPYC).", "Together these used 39 vCPU-hours.", "These runs were for 3 cuts of its faces together."]}}